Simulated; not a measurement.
{"series": "Pairs of C on a site of As with a defect on a site of As in zinc-blende AlAs, at the charge -2", "what_changes": "the partner", "about": "These values are gathered from the members' own records, and the series may have further members that aren't given here. A pair of members is compared in the methods that have both. The methods disagree on it if two put it in opposite orders, each by more than any stated margin, and it's otherwise too close to tell if one is within that margin. Signs are counted likewise. A percentage is null where the mean size is within the margin. Agreement between methods doesn't show that they're right.", "quantities": [{"quantity": "the relaxation volume with the Fermi level tied to the valence band's edge, in Å³", "methods_and_checks": ["Plane-wave PAW DFT, from supercells' stresses, with each method on its own lattice. Against measurements, and as a share of their mean size, HSE06 missed the volumes of 12 dopants in Si, Ge, GaAs and diamond by 20% on average, the pressure shifts of 16 levels in Si, Ge, GaAs and InP by 19%, and the traceless dipoles of 6 defects in Si and diamond by 26%, with every clear sign right. Most of those levels' shifts are largely the band's own. No other host was checked, and so no oxide or nitride."], "members": [{"member": "O on a site of As", "note": "In the search this pair lay above its separated parts at every Fermi level, so it isn't bound, and would last only while they can't move.", "HSE06": -52.6, "DD-r²SCAN": -50.9, "r²SCAN": -51.3}, {"member": "a vacancy of As", "note": "In the search this pair lay above its separated parts at every Fermi level, so it isn't bound, and would last only while they can't move.", "HSE06": -50.8, "DD-r²SCAN": -48.4, "r²SCAN": -49.0}], "agreement": {"margin": 0.7, "all methods": {"on_each_member's_sign": {"agree": 2, "disagree": 0}, "on_each_pair's_order": {"agree": 1, "disagree": 0}}, "DD-r²SCAN against HSE06": {"on_each_member's_sign": {"agree": 2, "disagree": 0}, "on_each_pair's_order": {"agree": 1, "disagree": 0}, "mean_difference": 2.05, "mean_absolute_difference_as_percent_of_the_mean_size": 4.0, "mean_absolute_difference_in_changes_between_members_as_percent_of_their_mean_size": 38.9}, "r²SCAN against HSE06": {"on_each_member's_sign": {"agree": 2, "disagree": 0}, "on_each_pair's_order": {"agree": 1, "disagree": 0}, "mean_difference": 1.55, "mean_absolute_difference_as_percent_of_the_mean_size": 3.0, "mean_absolute_difference_in_changes_between_members_as_percent_of_their_mean_size": 27.8}}}]}